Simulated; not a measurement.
{"material": "C222₁ BaNb₂O₆(010) on Fd-3m La₂Zr₂O₇(110)", "family": "junctions of semiconductors and insulators", "design": {"substrate": "La2Zr2O7", "film": "BaNb2O6", "fit": 1}, "method": "One abrupt interface between two stoichiometric slabs in vacuum, at 0 K, with the film strained to the substrate. Indices are on the axes of each space group's standard setting. Each crystal was relaxed beforehand in r²SCAN+rVV10 in VASP. The learned potential PET-MAD ranked its faces and endings, and with D3 chose the arrangement, and but for magnetic metals and some other magnets set the film's thinning and inner displacements and each slab's far face, which DFT holds as they are. r²SCAN+rVV10 in our DFT code (PAW, 480 eV, dipole correction) relaxed up to 6 Å on each side of the interface, and the same atoms of each slab alone, for up to three pairs of endings. The values are those of the pair with the highest work of separation less the cost of its two cuts, which is the potential's less what the bare slabs gain in DFT. Band edges are those of the unstrained bulk crystals in HSE06, plus any spin–orbit shift from r²SCAN in VASP, lined up by the atoms' potentials in each slab's middle, and followed to the interface along any field there.", "check_against_measurements": {"summary": "The valence offsets were compared with published measurements on 103 pairs, whatever face was measured, and the conduction offsets on 40, many of them derived from measured gaps. They were 0.91 and 0.93 eV off (root mean square). Half of the valence offsets were within 0.38 eV, but 19 missed by over 1 eV, and the worst by 3.9 eV. Sorted afterwards, those with a face that is said to be made neutral by a partly filled plane, or with a warning of a field, did no better than predicting no change, and those with a gap of over 6 eV were about 1.2 eV off. The work and the dipole are unchecked. About a fifth of the library was added after this comparison: most of its magnets, ordered alloys and semimetals, every crystal of over 24 atoms, and those with Pr, Nd or a noble gas.", "properties": {"valence offset": {"bar": "missed, with a mean error in a change of 0.92 eV, against a bar of 0.35 and 1.76 for predicting no change", "least_change_taken_as_resolved": "0.95 eV"}, "conduction offset": {"bar": "missed, with a mean error in a change of 0.70 eV, against a bar of 0.35 and 1.42 for predicting no change", "least_change_taken_as_resolved": "0.95 eV"}}}, "known_limit": "Our DFT code often warns that a k-mesh, which is shifted off Γ, lacks the crystal's symmetry. For 107 bulk crystals with that warning, the HSE06 gaps were within 0.1 eV of VASP's. Its effect on the slabs is untested.", "warnings": ["Only those faces of BaNb₂O₆ that have small cells were tried, so it may have one of lower energy.", "Nothing tests how far the two crystals would react in time, or whether this interface could be grown. Other faces, endings or oxygen contents can give very different values."], "caution": "Some of these results are doubtful; see the notes after them.", "substrate": {"formula": "La2Zr2O7", "space_group": "Fd-3m", "lattice_lengths_A": [10.784, 10.784, 10.784], "face": "(110)", "cells_in_the_ending": 1, "outer_planes_before_relaxing": "O₂, LaZr at 0.3 Å, O₂ at 0.7 Å, La₂Zr₂O₆ at 2.2 Å (the cut goes through a plane of O₄, and leaves it partly filled, with O₂)", "on_the_relaxed_bare_face": "each element's outermost atom lies at a depth of 0.0 Å for O, 0.2 Å for La and 0.3 Å for Zr", "hse06_gap_eV": 5.55, "r2scan_rvv10_gap_without_spin_orbit_coupling_eV": 4.49, "spin_orbit_coupling_included": true, "bare_ionisation_energy_eV": 6.65, "bare_electron_affinity_eV": 1.1}, "film": {"formula": "BaNb2O6", "space_group": "C222_1", "lattice_lengths_A": [7.748, 12.237, 10.291], "face": "(010)", "cells_in_the_ending": 1, "outer_planes_before_relaxing": "O₂, BaO₂ at 0.9 Å, BaNb₄O₂ at 1.6 Å, O₂ at 2.0 Å (the cut goes through a plane of O₄, and leaves it partly filled, with O₂)", "on_the_relaxed_bare_face": "each element's outermost atom lies at a depth of 0.0 Å for O, 1.3 Å for Ba and 1.5 Å for Nb", "note": "The lattice lengths are the unstrained crystal's, and the bare levels the strained film's.", "hse06_gap_eV": 4.34, "r2scan_rvv10_gap_without_spin_orbit_coupling_eV": 3.36, "spin_orbit_coupling_included": true, "bare_ionisation_energy_eV": 7.97, "bare_electron_affinity_eV": 3.63}, "fit": "1 cell of BaNb₂O₆(010) on 1 of La₂Zr₂O₇(110), with [100] along [1-10], in 82.2 Å² and 218 atoms; the film is strained by +4.8% and −1.6% in the plane and −1.5% along its normal", "values": {"valence_offset_eV": -0.23, "conduction_offset_eV": -1.44, "work_of_separation_J_per_m2": 1.42, "shortest_distance_across_A": 2.01, "interface_dipole_eV": 1.09, "alignment": "staggered (type II), with the lower conduction edge in BaNb₂O₆ and the higher valence edge in La₂Zr₂O₇"}, "standard_errors": {}, "definitions": {"valence_offset_eV": "The film's valence edge less the substrate's.", "conduction_offset_eV": "The film's conduction edge less the substrate's.", "work_of_separation_J_per_m2": "The energy to part the interface into two relaxed slabs, with the film still strained.", "shortest_distance_across_A": "The shortest distance between an atom of the substrate and one of the film.", "interface_dipole_eV": "How far joining raises the film's levels against the substrate's, from where a common vacuum level puts them."}, "search": ["the learned potential PET-MAD, with D3's dispersion, relaxed 32 placings, and has a work of separation of 1.43 J/m² for this one", "La₂Zr₂O₇ ends, before relaxing and in one cell of its face, in O₂, LaZr at 0.3 Å, O₂ at 0.7 Å, La₂Zr₂O₆ at 2.2 Å (the cut goes through a plane of O₄, and leaves it partly filled, with O₂)", "BaNb₂O₆ ends, before relaxing and in one cell of its face, in O₂, BaO₂ at 0.9 Å, BaNb₄O₂ at 1.6 Å, O₂ at 2.0 Å (the cut goes through a plane of O₄, and leaves it partly filled, with O₂)", "BaNb₂O₆ is chiral, and the search may have laid it in either hand"], "other_endings": [], "bonding": "shortest distance across 2.01 Å (Nb–O, the film's atom first); contacts within 1.17 times their covalent radii and 0.7 Å of both atoms' shortest: Nb–O 4.9 per nm² at 2.01–2.28 Å, O–Zr 4.9 per nm² at 2.17–2.37 Å, O–La 4.9 per nm² at 2.42–2.87 Å, Ba–O 1.2 per nm² at 2.98 Å", "structure": {"cell_A": [[7.625, 0.0, 0.0], [0.0, 10.784, 0.0], [0.0, 0.0, 51.2]], "symbols": "O O La Zr O O La La Zr Zr O O O O O O O O O O La La Zr Zr O O O O La La Zr Zr O O O O O O O O O O La La Zr Zr O O O O La La Zr Zr O O O O O O O O O O La La Zr Zr O O O O La La Zr Zr O O O O O O O O O O La La Zr Zr O O O O La La Zr Zr O O O O O O O O La Zr O O O O Ba O O O O Ba Nb Nb Nb Nb O O O O O O O O O O O O Nb Nb Nb Nb Ba O O O O Ba O O O O Ba O O O O Ba Nb Nb Nb Nb O O O O O O O O O O O O Nb Nb Nb Nb Ba O O O O Ba O O O O Ba O O O O Ba Nb Nb Nb Nb O O O O O O O O O O O O Nb Nb Nb Nb Ba O O O O Ba O O", "substrate_atoms": 110, "positions_from_the_learned_potential_A": [[5.93, 8.13, 6.75], [1.7, 8.14, 6.74], [3.81, 9.62, 6.97], [7.62, 9.26, 7.07], [1.49, 0.01, 7.29], [6.13, 0.01, 7.29], [1.93, 6.74, 8.75], [5.7, 6.74, 8.74], [1.81, 1.2, 8.91], [5.82, 1.2, 8.91], [3.81, 8.34, 8.78], [0.0, 5.55, 8.89], [0.0, 2.13, 8.84], [3.81, 0.68, 8.62], [0.0, 8.57, 8.9], [3.81, 5.23, 8.83], [1.6, 10.75, 10.43], [2.25, 2.71, 10.29], [5.37, 2.71, 10.28], [6.03, 10.75, 10.44], [7.62, 4.05, 10.59], [3.81, 9.31, 10.82], [7.62, 9.36, 10.81], [3.81, 4.12, 10.59], [6.03, 8.11, 11.07], [5.38, 5.39, 11.1], [2.24, 5.39, 11.1], [1.6, 8.11, 11.08], [5.72, 1.35, 12.63], [1.91, 1.35, 12.63], [5.72, 6.74, 12.63], [1.91, 6.74, 12.63], [0.0, 2.7, 12.63], [3.81, 0.0, 12.63], [3.81, 7.63, 12.63], [0.0, 5.85, 12.63], [3.81, 3.16, 12.63], [0.0, 10.32, 12.63], [5.39, 5.39, 14.21], [6.05, 8.09, 14.21], [1.58, 8.09, 14.21], [2.23, 5.39, 14.21], [3.81, 9.44, 14.54], [0.0, 4.04, 14.54], [3.81, 4.04, 14.54], [0.0, 9.44, 14.54], [2.23, 2.7, 14.87], [1.58, 0.0, 14.87], [6.05, 0.0, 14.87], [5.39, 2.7, 14.87], [1.91, 6.74, 16.45], [5.72, 6.74, 16.45], [1.91, 1.35, 16.45], [5.72, 1.35, 16.45], [3.81, 8.09, 16.45], [0.0, 5.39, 16.45], [0.0, 2.23, 16.45], [3.81, 0.46, 16.45], [0.0, 8.55, 16.45], [3.81, 4.93, 16.45], [1.58, 0.0, 18.03], [2.23, 2.7, 18.03], [5.39, 2.7, 18.03], [6.05, 0.0, 18.03], [0.0, 4.04, 18.35], [3.81, 9.44, 18.35], [0.0, 9.44, 18.35], [3.81, 4.04, 18.35], [6.05, 8.09, 18.68], [5.39, 5.39, 18.68], [2.23, 5.39, 18.68], [1.58, 8.09, 18.68], [5.72, 1.35, 20.26], [1.91, 1.35, 20.26], [5.72, 6.74, 20.26], [1.91, 6.74, 20.26], [0.0, 2.7, 20.26], [3.81, 0.0, 20.26], [3.81, 7.63, 20.26], [0.0, 5.85, 20.26], [3.81, 3.16, 20.26], [0.0, 10.32, 20.26], [5.38, 5.38, 21.78], [6.03, 8.09, 21.82], [1.53, 8.11, 21.78], [2.26, 5.38, 21.83], [3.79, 9.37, 22.11], [0.03, 4.02, 22.29], [3.83, 4.09, 22.27], [7.58, 9.4, 22.18], [2.28, 2.69, 22.6], [1.57, 10.76, 22.46], [6.05, 0.02, 22.5], [5.42, 2.73, 22.55], [1.94, 6.63, 24.13], [5.72, 6.7, 23.9], [1.85, 1.22, 23.94], [5.76, 1.38, 24.07], [3.81, 8.12, 23.95], [7.59, 5.4, 24.04], [0.04, 2.15, 24.04], [3.81, 0.49, 24.02], [7.61, 8.61, 24.11], [3.9, 5.0, 24.13], [1.68, 0.31, 25.8], [6.26, 10.69, 25.5], [3.87, 9.58, 25.81], [7.55, 9.21, 26.09], [5.74, 7.87, 25.99], [1.85, 8.29, 25.94], [5.96, 1.14, 44.46], [1.7, 7.26, 44.46], [0.01, 9.59, 43.11], [5.52, 4.08, 43.12], [2.13, 4.32, 43.11], [3.7, 1.87, 43.0], [3.95, 6.53, 42.99], [3.82, 9.59, 42.42], [5.64, 5.82, 42.45], [2.01, 2.57, 42.44], [5.77, 2.07, 42.99], [1.87, 6.33, 42.99], [7.5, 6.05, 42.83], [0.15, 2.36, 42.82], [5.96, 8.02, 41.79], [1.7, 0.38, 41.79], [5.94, 0.35, 41.9], [1.7, 8.05, 41.9], [5.56, 5.61, 40.62], [2.1, 2.79, 40.62], [5.56, 2.64, 40.68], [2.09, 5.76, 40.68], [3.84, 0.28, 40.14], [3.81, 8.12, 40.14], [5.8, 7.87, 39.87], [1.85, 0.53, 39.87], [5.7, 0.92, 39.99], [1.95, 7.48, 39.99], [0.01, 4.2, 39.58], [0.03, 7.33, 39.64], [7.62, 1.06, 39.64], [6.0, 9.59, 39.18], [1.65, 9.59, 39.18], [3.83, 4.2, 39.12], [2.37, 1.51, 38.22], [5.29, 6.89, 38.21], [5.26, 1.5, 38.21], [2.4, 6.89, 38.21], [3.83, 9.59, 37.28], [1.65, 4.2, 37.23], [6.01, 4.2, 37.23], [0.02, 1.94, 36.81], [0.0, 6.46, 36.8], [0.01, 9.59, 36.64], [1.82, 6.07, 36.54], [5.83, 2.33, 36.54], [1.99, 2.36, 36.51], [5.66, 6.03, 36.51], [3.83, 5.61, 36.28], [3.83, 2.78, 36.28], [2.16, 8.01, 35.8], [5.49, 0.39, 35.8], [2.16, 0.4, 35.79], [5.49, 8.0, 35.79], [1.67, 5.79, 34.61], [5.98, 2.61, 34.61], [1.68, 2.62, 34.59], [5.97, 5.78, 34.59], [0.01, 0.22, 34.12], [0.01, 8.18, 34.11], [1.85, 7.76, 33.89], [5.8, 0.64, 33.89], [2.02, 0.68, 33.86], [5.64, 7.72, 33.86], [3.83, 4.2, 33.76], [3.82, 7.33, 33.59], [3.83, 1.07, 33.59], [2.19, 9.6, 33.16], [5.46, 9.59, 33.16], [0.01, 4.2, 33.11], [6.18, 1.51, 32.19], [1.47, 6.89, 32.19], [1.45, 1.5, 32.19], [6.21, 6.89, 32.19], [0.06, 9.57, 31.06], [5.48, 4.23, 31.24], [2.15, 4.18, 31.29], [3.83, 2.08, 30.8], [3.88, 6.46, 30.84], [3.82, 9.56, 30.75], [5.83, 5.96, 30.58], [1.97, 2.36, 30.52], [5.77, 2.22, 30.45], [2.08, 6.07, 30.56], [0.01, 5.64, 30.2], [0.0, 2.78, 30.24], [5.89, 8.05, 29.84], [1.83, 0.4, 29.83], [5.85, 0.49, 29.67], [1.76, 7.81, 29.67], [5.45, 5.83, 28.5], [2.13, 2.57, 28.52], [5.44, 2.7, 28.52], [2.3, 5.55, 28.71], [3.72, 0.44, 27.64], [3.74, 8.02, 27.83], [5.64, 7.69, 28.01], [1.8, 0.63, 27.88], [5.77, 0.98, 27.52], [1.88, 7.26, 27.69], [0.06, 4.18, 27.85], [7.58, 7.36, 27.57], [7.6, 1.39, 27.54], [5.99, 9.71, 27.68], [1.13, 9.66, 27.88], [3.82, 4.11, 26.99], [5.24, 2.13, 26.01], [1.95, 5.83, 26.38]], "relaxed_positions_A": [[5.93, 8.13, 6.75], [1.7, 8.14, 6.74], [3.81, 9.62, 6.97], [7.62, 9.26, 7.07], [1.49, 0.01, 7.29], [6.13, 0.01, 7.29], [1.93, 6.74, 8.75], [5.7, 6.74, 8.74], [1.81, 1.2, 8.91], [5.82, 1.2, 8.91], [3.81, 8.34, 8.78], [0.0, 5.55, 8.89], [0.0, 2.13, 8.84], [3.81, 0.68, 8.62], [0.0, 8.57, 8.9], [3.81, 5.23, 8.83], [1.6, 10.75, 10.43], [2.25, 2.71, 10.29], [5.37, 2.71, 10.28], [6.03, 10.75, 10.44], [7.62, 4.05, 10.59], [3.81, 9.31, 10.82], [7.62, 9.36, 10.81], [3.81, 4.12, 10.59], [6.03, 8.11, 11.07], [5.38, 5.39, 11.1], [2.24, 5.39, 11.1], [1.6, 8.11, 11.08], [5.72, 1.35, 12.63], [1.91, 1.35, 12.63], [5.72, 6.74, 12.63], [1.91, 6.74, 12.63], [0.0, 2.7, 12.63], [3.81, 0.0, 12.63], [3.81, 7.63, 12.63], [0.0, 5.85, 12.63], [3.81, 3.16, 12.63], [0.0, 10.32, 12.63], [5.39, 5.39, 14.21], [6.05, 8.09, 14.21], [1.58, 8.09, 14.21], [2.23, 5.39, 14.21], [3.81, 9.44, 14.54], [0.0, 4.04, 14.54], [3.81, 4.04, 14.54], [0.0, 9.44, 14.54], [2.23, 2.7, 14.87], [1.58, 0.0, 14.87], [6.05, 0.0, 14.87], [5.39, 2.7, 14.87], [1.91, 6.74, 16.45], [5.72, 6.74, 16.45], [1.91, 1.35, 16.45], [5.72, 1.35, 16.45], [3.81, 8.09, 16.45], [0.0, 5.39, 16.45], [0.0, 2.23, 16.45], [3.81, 0.46, 16.45], [0.0, 8.55, 16.45], [3.81, 4.93, 16.45], [1.58, 0.0, 18.03], [2.23, 2.7, 18.03], [5.39, 2.7, 18.03], [6.05, 0.0, 18.03], [0.0, 4.04, 18.35], [3.81, 9.44, 18.35], [0.0, 9.44, 18.35], [3.81, 4.04, 18.35], [6.05, 8.09, 18.68], [5.39, 5.39, 18.68], [2.23, 5.39, 18.68], [1.58, 8.09, 18.68], [5.72, 1.35, 20.26], [1.91, 1.35, 20.26], [5.72, 6.74, 20.26], [1.91, 6.74, 20.26], [0.0, 2.7, 20.26], [3.81, 0.0, 20.26], [3.81, 7.63, 20.26], [0.0, 5.85, 20.26], [3.81, 3.16, 20.26], [0.0, 10.32, 20.26], [5.38, 5.38, 21.79], [6.04, 8.09, 21.83], [1.53, 8.1, 21.8], [2.26, 5.38, 21.84], [3.8, 9.38, 22.11], [0.02, 4.02, 22.28], [3.83, 4.09, 22.27], [7.58, 9.4, 22.17], [2.28, 2.69, 22.6], [1.58, 10.75, 22.47], [6.06, 0.01, 22.52], [5.42, 2.73, 22.57], [1.92, 6.63, 24.11], [5.7, 6.69, 23.9], [1.86, 1.23, 23.93], [5.76, 1.38, 24.07], [3.8, 8.12, 23.97], [7.58, 5.41, 24.04], [0.04, 2.12, 24.06], [3.82, 0.47, 24.03], [7.59, 8.63, 24.12], [3.89, 5.0, 24.14], [1.75, 0.38, 25.84], [6.24, 10.71, 25.57], [3.86, 9.57, 25.81], [7.51, 9.18, 26.1], [5.75, 7.85, 26.01], [1.84, 8.3, 25.96], [5.96, 1.14, 44.48], [1.7, 7.27, 44.49], [0.01, 9.59, 43.14], [5.52, 4.08, 43.14], [2.13, 4.32, 43.14], [3.7, 1.87, 43.03], [3.95, 6.54, 43.02], [3.82, 9.59, 42.45], [5.64, 5.83, 42.47], [2.01, 2.58, 42.47], [5.77, 2.07, 43.02], [1.87, 6.33, 43.02], [7.5, 6.05, 42.86], [0.15, 2.36, 42.85], [5.96, 8.02, 41.81], [1.7, 0.38, 41.82], [5.95, 0.36, 41.93], [1.7, 8.05, 41.93], [5.56, 5.61, 40.65], [2.1, 2.79, 40.65], [5.57, 2.64, 40.71], [2.09, 5.77, 40.71], [3.84, 0.28, 40.17], [3.81, 8.12, 40.17], [5.8, 7.88, 39.9], [1.85, 0.53, 39.9], [5.7, 0.92, 40.01], [1.95, 7.49, 40.02], [0.01, 4.2, 39.6], [0.03, 7.33, 39.67], [7.62, 1.07, 39.67], [6.0, 9.59, 39.21], [1.65, 9.6, 39.2], [3.83, 4.2, 39.14], [2.37, 1.52, 38.24], [5.29, 6.9, 38.24], [5.26, 1.51, 38.24], [2.4, 6.9, 38.24], [3.83, 9.59, 37.31], [1.65, 4.21, 37.26], [6.01, 4.2, 37.26], [0.02, 1.94, 36.83], [0.0, 6.46, 36.83], [0.01, 9.6, 36.66], [1.82, 6.07, 36.57], [5.83, 2.33, 36.56], [1.99, 2.37, 36.53], [5.66, 6.03, 36.54], [3.83, 5.62, 36.31], [3.83, 2.79, 36.31], [2.16, 8.01, 35.83], [5.49, 0.39, 35.83], [2.16, 0.4, 35.82], [5.49, 8.0, 35.82], [1.67, 5.79, 34.64], [5.98, 2.62, 34.64], [1.68, 2.63, 34.62], [5.97, 5.78, 34.62], [0.01, 0.22, 34.14], [0.01, 8.18, 34.14], [1.85, 7.76, 33.92], [5.8, 0.64, 33.91], [2.02, 0.68, 33.88], [5.64, 7.72, 33.89], [3.83, 4.2, 33.78], [3.82, 7.34, 33.62], [3.83, 1.07, 33.62], [2.19, 9.6, 33.19], [5.46, 9.59, 33.19], [0.01, 4.2, 33.14], [6.18, 1.52, 32.22], [1.47, 6.9, 32.22], [1.45, 1.51, 32.22], [6.21, 6.9, 32.22], [0.07, 9.57, 31.05], [5.49, 4.22, 31.27], [2.14, 4.18, 31.32], [3.84, 2.05, 30.82], [3.88, 6.44, 30.88], [3.83, 9.62, 30.71], [5.82, 5.96, 30.6], [2.0, 2.36, 30.54], [5.8, 2.23, 30.46], [2.08, 6.08, 30.58], [0.01, 5.63, 30.24], [0.01, 2.78, 30.25], [5.88, 8.05, 29.88], [1.81, 0.41, 29.85], [5.88, 0.49, 29.7], [1.76, 7.81, 29.7], [5.46, 5.82, 28.54], [2.15, 2.59, 28.55], [5.44, 2.71, 28.55], [2.28, 5.55, 28.73], [3.74, 0.43, 27.7], [3.74, 8.01, 27.85], [5.64, 7.71, 28.04], [1.79, 0.64, 27.87], [5.75, 0.99, 27.52], [1.88, 7.28, 27.69], [0.06, 4.19, 27.87], [7.57, 7.36, 27.61], [7.6, 1.4, 27.57], [6.0, 9.69, 27.72], [1.13, 9.68, 27.89], [3.84, 4.17, 27.0], [5.23, 2.15, 26.03], [1.93, 5.84, 26.4]], "largest_force_eV_per_A": 0.06}, "notes_on_the_results": {"warnings": ["La₂Zr₂O₇'s bare levels, and so the dipole, are those of its partly filled plane, and may be far from a real surface's. So may the line-up, where the crystals hardly bond.", "BaNb₂O₆'s bare levels, and so the dipole, are those of its partly filled plane, and may be far from a real surface's. So may the line-up, where the crystals hardly bond."]}, "run_times": ["structure search with the learned potential PET-MAD and D3 (218 atoms): 1,018 s on 16 vCPUs (AMD EPYC).", "r²SCAN+rVV10 potentials and edges of a bulk crystal in our DFT code, 2 runs (22 to 36 atoms): 9 to 14 s each on 16 vCPUs (AMD EPYC).", "HSE06 band edges of a bulk crystal in our DFT code, 2 runs (22 to 36 atoms): 13 to 18 s each on 60 vCPUs (AMD EPYC).", "r²SCAN+rVV10 relaxation of a slab in our DFT code, 3 runs (108 to 218 atoms): 68 to 669 s each on 16 vCPUs (AMD EPYC, Intel Xeon).", "r²SCAN+rVV10 single point of a slab in our DFT code, 3 runs (108 to 218 atoms): 72 to 264 s each on 16 vCPUs (AMD EPYC)."]}